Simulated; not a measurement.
{"material": "Cmcm CaAg(010) on I-42d CuAlS₂(110)", "family": "metals on semiconductors and insulators", "design": {"substrate": "CuAlS2", "film": "CaAg", "fit": 1}, "method": "One abrupt interface between two stoichiometric slabs in vacuum, at 0 K, with the film strained to the substrate. Indices are on the axes of each space group's standard setting. Each crystal was relaxed beforehand in r²SCAN+rVV10 in VASP. The learned potential PET-MAD ranked its faces and endings, and with D3 chose the arrangement, and but for magnetic metals and some other magnets set the film's thinning and inner displacements and each slab's far face, which DFT holds as they are. r²SCAN+rVV10 in our DFT code (PAW, 480 eV, dipole correction) relaxed up to 6 Å on each side of the interface, and the same atoms of each slab alone, for up to three pairs of endings. The values are those of the pair with the highest work of separation less the cost of its two cuts, which is the potential's less what the bare slabs gain in DFT. Band edges are those of the unstrained bulk crystals in HSE06, plus any spin–orbit shift from r²SCAN in VASP, lined up by the atoms' potentials in each slab's middle, and followed to the interface along any field there.", "check_against_measurements": {"summary": "The barriers were compared with published measurements on 249 pairs, whatever face was measured and with a pair's two barriers related by its measured gap, and were 0.45 eV off for electrons and 0.53 for holes (root mean square), with the largest misses on wide gaps. Their differences between two substrates under one metal beat predicting none, though for electrons only narrowly without the gaps of over 5 eV, but those between two metals on one substrate didn't: they were 0.44 eV off against 0.38, though 70% of those measured at 0.2 eV or more had the right sign. The works were compared with those of 62 pairs, mostly from liquid drops on ceramics or glass and then raised by 28% (the median by which the solid metals' calculated surface energies exceed their liquids' measured surface tensions), and were 0.76 J/m² too high on average, most of all on nitrides, SiC and diamond, and their differences were worse than predicting none (1.04 against 0.54 J/m²). The dipole is unchecked. Where two metals' barriers were calculated to differ by 0.65 eV or more, the measured difference was typically a third of that, so a ranking of metals is the calculation's, and may not hold in real contacts. The 25 electron barriers that were calculated at 0.6 eV or less, with 1.5 eV or more for holes, were 0.5 eV too low on average. About a fifth of the library was added after this comparison: most of its magnets, ordered alloys and semimetals, every crystal of over 24 atoms, and those with Pr, Nd or a noble gas. Eleven electron barriers with those metals, seven of them Cr's, were then 0.77 eV off, or 0.43 without Cr on BN, which was 2.2 eV too low. Three more were stopped unfinished.", "properties": {"electron barrier": {"bar": "missed, with an error in a change of substrate of 0.63 eV, against a bar of 0.40 and 1.31 for predicting no change", "least_change_taken_as_resolved": "0.65 eV"}, "hole barrier": {"bar": "missed, with an error in a change of substrate of 0.80 eV, against a bar of 0.40 and 1.71 for predicting no change", "least_change_taken_as_resolved": "0.8 eV"}}, "failed": {"a barrier's change between two metals on one substrate": "an error of 0.44 eV, against a bar of 0.40 and 0.38 for predicting no change", "work of separation": "an error in a change of 1.04 J/m², against a bar of 0.45 and 0.54 for predicting no change"}}, "known_limit": "Against measurements of liquid metals on crystals with a gap, this method's works of separation did worse than predicting no change. They are those of ideal, clean faces, and can be many times the measured ones, above all on diamond, SiC and nitrides. Our DFT code often warns that a k-mesh, which is shifted off Γ, lacks the crystal's symmetry. For 107 bulk crystals with that warning, the HSE06 gaps were within 0.1 eV of VASP's. Its effect on the slabs is untested.", "warnings": ["Nothing tests how far the two crystals would react in time, or whether this interface could be grown. Other faces, endings or oxygen contents can give very different values."], "substrate": {"formula": "CuAlS2", "space_group": "I-42d", "lattice_lengths_A": [5.277, 5.277, 10.446], "face": "(110)", "cells_in_the_ending": 1, "outer_planes_before_relaxing": "CuAlS₂, CuAlS₂ at 1.9 Å", "on_the_relaxed_bare_face": "each element's outermost atom lies at a depth of 0.0 Å for S, 0.9 Å for Cu and 0.9 Å for Al", "hse06_gap_eV": 3.14, "r2scan_rvv10_gap_without_spin_orbit_coupling_eV": 2.24, "spin_orbit_coupling_included": true, "bare_ionisation_energy_eV": 6.41, "bare_electron_affinity_eV": 3.28}, "film": {"formula": "CaAg", "space_group": "Cmcm", "lattice_lengths_A": [3.979, 11.276, 4.695], "face": "(010)", "cells_in_the_ending": 1, "outer_planes_before_relaxing": "Ca, Ag at 0.8 Å, Ag at 2.4 Å", "on_the_relaxed_bare_face": "each element's outermost atom lies at a depth of 0.0 Å for Ca and 0.7 Å for Ag", "note": "The lattice lengths are the unstrained crystal's, and the bare levels the strained film's.", "bare_work_function_eV": 2.66}, "fit": "4 cells of CaAg(010) on 2 of CuAlS₂(110), with [101] along [1-11], in 78.0 Å² and 128 atoms; the film is strained by +4.4% and −0.1% in the plane and −1.9% along its normal", "values": {"electron_barrier_eV": 1.23, "hole_barrier_eV": 1.9, "work_of_separation_J_per_m2": 1.19, "shortest_distance_across_A": 2.63, "interface_dipole_eV": -1.85}, "standard_errors": {}, "definitions": {"electron_barrier_eV": "The substrate's conduction edge less the Fermi level.", "hole_barrier_eV": "The Fermi level less the substrate's valence edge.", "work_of_separation_J_per_m2": "The energy to part the interface into two relaxed slabs, with the film still strained.", "shortest_distance_across_A": "The shortest distance between an atom of the substrate and one of the film.", "interface_dipole_eV": "How far joining raises the film's levels against the substrate's, from where a common vacuum level puts them."}, "search": ["the learned potential PET-MAD, with D3's dispersion, relaxed 32 placings, and has a work of separation of 1.26 J/m² for this one", "CuAlS₂ ends, before relaxing and in one cell of its face, in CuAlS₂, CuAlS₂ at 1.9 Å", "CaAg ends, before relaxing and in one cell of its face, in Ca, Ag at 0.8 Å, Ag at 2.4 Å"], "other_endings": [], "bonding": "shortest distance across 2.63 Å (Ag–Al, the film's atom first); contacts within 1.17 times their covalent radii and 0.7 Å of both atoms' shortest: Ag–Al 2.6 per nm² at 2.63–2.76 Å, Ca–S 9.0 per nm² at 2.71–3.14 Å, Ca–Al 2.6 per nm² at 3.04–3.08 Å, Ca–Cu 2.6 per nm² at 3.04–3.50 Å", "structure": {"cell_A": [[6.419, 0.0, 0.0], [2.258, 12.145, 0.0], [0.0, 0.0, 48.0]], "symbols": "S Cu Al S S Cu Al S S Cu Al S S Cu Al S S Cu Al S S Cu Al S S Cu Al S S Cu Al S S Cu Al S S Cu Al S S Cu Al S S Cu Al S S Cu Al S S Cu Al S S Cu Al S S Cu Al S S Cu Al S S Cu Al S S Cu Al S S Cu Al S Ca Ag Ag Ca Ca Ag Ag Ca Ca Ag Ag Ca Ca Ag Ag Ca Ca Ag Ag Ca Ca Ag Ag Ca Ca Ag Ag Ca Ca Ag Ag Ca Ca Ag Ag Ca Ca Ag Ag Ca Ca Ag Ag Ca Ca Ag Ag Ca", "substrate_atoms": 80, "positions_from_the_learned_potential_A": [[5.42, 5.33, 7.33], [2.86, 0.17, 8.24], [5.09, 3.42, 8.25], [3.22, 2.35, 7.7], [6.46, 2.18, 9.51], [2.45, 11.91, 9.35], [2.13, 3.02, 9.53], [2.25, 5.28, 9.6], [3.21, 2.27, 11.4], [5.38, 3.02, 11.36], [3.23, 0.01, 11.4], [5.44, 5.32, 11.43], [2.21, 5.33, 13.24], [2.17, 3.04, 13.27], [6.42, 0.0, 13.27], [6.43, 2.26, 13.29], [5.39, 5.29, 15.11], [3.21, 0.0, 15.14], [5.38, 3.04, 15.14], [3.25, 2.3, 15.16], [6.46, 2.3, 16.98], [6.42, 0.0, 17.0], [2.17, 3.04, 17.0], [2.18, 5.29, 17.03], [3.22, 2.26, 18.84], [5.38, 3.04, 18.87], [3.21, 0.0, 18.87], [5.42, 5.33, 18.89], [2.21, 5.3, 20.7], [2.24, 2.99, 20.77], [8.68, 12.14, 20.72], [6.49, 2.25, 20.72], [5.46, 5.24, 22.53], [3.3, 0.02, 22.73], [5.49, 2.95, 22.59], [3.33, 2.32, 22.67], [6.67, 2.27, 24.43], [5.95, 0.12, 24.07], [2.62, 3.3, 24.63], [1.9, 5.45, 24.56], [3.34, 11.4, 7.33], [7.2, 6.25, 8.24], [3.01, 9.49, 8.25], [7.56, 8.42, 7.7], [4.37, 8.26, 9.51], [4.53, 5.83, 9.35], [6.47, 9.09, 9.53], [6.59, 11.36, 9.6], [7.55, 8.34, 11.4], [3.3, 9.09, 11.36], [1.15, 6.08, 11.4], [3.36, 11.4, 11.43], [6.54, 11.41, 13.24], [6.51, 9.11, 13.27], [4.34, 6.07, 13.27], [4.35, 8.33, 13.29], [3.31, 11.37, 15.11], [7.55, 6.07, 15.14], [3.3, 9.11, 15.14], [7.58, 8.37, 15.16], [4.37, 8.37, 16.98], [4.34, 6.07, 17.0], [6.51, 9.11, 17.0], [6.52, 11.37, 17.03], [7.56, 8.33, 18.84], [3.3, 9.11, 18.87], [7.55, 6.07, 18.87], [3.33, 11.41, 18.89], [6.52, 11.43, 20.75], [6.45, 9.14, 20.67], [4.33, 6.07, 20.71], [4.31, 8.34, 20.74], [3.3, 11.39, 22.6], [1.2, 6.18, 22.53], [3.16, 9.11, 22.53], [7.45, 8.43, 22.61], [4.21, 8.3, 24.34], [3.89, 6.1, 23.8], [6.45, 8.82, 24.67], [6.33, 11.22, 24.66], [1.59, 5.74, 40.67], [4.8, 5.74, 39.92], [2.91, 4.23, 38.35], [3.47, 7.26, 37.6], [2.91, 4.22, 35.22], [3.47, 7.26, 34.45], [4.23, 2.71, 32.87], [4.79, 5.74, 32.09], [1.51, 5.63, 29.61], [4.74, 5.77, 28.69], [3.19, 3.72, 27.14], [6.26, 4.36, 26.26], [5.36, 8.78, 40.67], [2.15, 8.78, 39.92], [6.68, 7.26, 38.35], [7.24, 10.3, 37.6], [6.68, 7.26, 35.22], [7.25, 10.3, 34.45], [1.58, 5.74, 32.87], [2.15, 8.78, 32.09], [5.42, 8.7, 29.81], [2.18, 8.66, 29.08], [6.38, 7.62, 27.12], [2.97, 7.17, 26.51], [2.72, 11.81, 40.67], [5.93, 11.82, 39.92], [4.04, 10.3, 38.35], [2.34, 1.19, 37.6], [4.04, 10.3, 35.22], [2.34, 1.19, 34.45], [5.36, 8.78, 32.87], [5.92, 11.81, 32.09], [2.67, 11.87, 29.75], [5.74, 12.04, 29.0], [4.13, 10.1, 27.59], [7.43, 10.52, 26.99], [4.23, 2.7, 40.67], [1.02, 2.71, 39.92], [5.56, 1.19, 38.35], [6.12, 4.22, 37.6], [5.55, 1.19, 35.22], [6.12, 4.22, 34.45], [2.71, 11.82, 32.87], [1.02, 2.71, 32.09], [4.29, 2.82, 29.78], [1.14, 2.59, 28.81], [5.34, 1.45, 27.39], [2.18, 0.68, 26.15]], "relaxed_positions_A": [[5.42, 5.33, 7.33], [2.86, 0.17, 8.24], [5.09, 3.42, 8.25], [3.22, 2.35, 7.7], [6.46, 2.18, 9.51], [2.45, 11.91, 9.35], [2.13, 3.02, 9.53], [2.25, 5.28, 9.6], [3.21, 2.27, 11.4], [5.38, 3.02, 11.36], [3.23, 0.01, 11.4], [5.44, 5.32, 11.43], [2.21, 5.33, 13.24], [2.17, 3.04, 13.27], [6.42, 0.0, 13.27], [6.43, 2.26, 13.29], [5.39, 5.29, 15.11], [3.21, 0.0, 15.14], [5.38, 3.04, 15.14], [3.25, 2.3, 15.16], [6.46, 2.3, 16.98], [6.42, 0.0, 17.0], [2.17, 3.04, 17.0], [2.18, 5.29, 17.03], [3.22, 2.26, 18.84], [5.38, 3.04, 18.87], [3.21, 0.0, 18.87], [5.42, 5.33, 18.89], [2.21, 5.32, 20.7], [2.24, 3.02, 20.77], [8.68, 12.15, 20.74], [6.49, 2.25, 20.72], [5.45, 5.25, 22.53], [3.28, 0.01, 22.73], [5.49, 2.96, 22.6], [3.33, 2.33, 22.65], [6.66, 2.29, 24.43], [5.91, 0.15, 24.13], [2.62, 3.27, 24.65], [1.9, 5.42, 24.58], [3.34, 11.4, 7.33], [7.2, 6.25, 8.24], [3.01, 9.49, 8.25], [7.56, 8.42, 7.7], [4.37, 8.26, 9.51], [4.53, 5.83, 9.35], [6.47, 9.09, 9.53], [6.59, 11.36, 9.6], [7.55, 8.34, 11.4], [3.3, 9.09, 11.36], [1.15, 6.08, 11.4], [3.36, 11.4, 11.43], [6.54, 11.41, 13.24], [6.51, 9.11, 13.27], [4.34, 6.07, 13.27], [4.35, 8.33, 13.29], [3.31, 11.37, 15.11], [7.55, 6.07, 15.14], [3.3, 9.11, 15.14], [7.58, 8.37, 15.16], [4.37, 8.37, 16.98], [4.34, 6.07, 17.0], [6.51, 9.11, 17.0], [6.52, 11.37, 17.03], [7.56, 8.33, 18.84], [3.3, 9.11, 18.87], [7.55, 6.07, 18.87], [3.33, 11.41, 18.89], [6.52, 11.44, 20.74], [6.46, 9.15, 20.7], [4.33, 6.08, 20.72], [4.3, 8.34, 20.75], [3.28, 11.4, 22.62], [1.18, 6.15, 22.55], [3.16, 9.12, 22.55], [7.45, 8.42, 22.62], [4.22, 8.3, 24.35], [3.88, 6.09, 23.84], [6.46, 8.81, 24.7], [6.3, 11.22, 24.67], [1.6, 5.72, 40.78], [4.81, 5.73, 40.03], [2.93, 4.21, 38.46], [3.49, 7.24, 37.7], [2.92, 4.2, 35.33], [3.49, 7.24, 34.56], [4.24, 2.69, 32.97], [4.81, 5.72, 32.2], [1.52, 5.61, 29.66], [4.74, 5.75, 28.73], [3.21, 3.72, 27.18], [6.26, 4.34, 26.36], [5.38, 8.76, 40.78], [2.17, 8.76, 40.03], [6.7, 7.24, 38.46], [7.26, 10.28, 37.7], [6.7, 7.24, 35.33], [7.26, 10.28, 34.56], [1.6, 5.72, 32.97], [2.16, 8.76, 32.2], [5.43, 8.68, 29.88], [2.19, 8.63, 29.12], [6.41, 7.58, 27.17], [2.99, 7.15, 26.55], [2.73, 11.79, 40.78], [5.94, 11.8, 40.03], [4.05, 10.28, 38.46], [2.36, 1.17, 37.7], [4.05, 10.28, 35.33], [2.36, 1.17, 34.56], [5.37, 8.76, 32.97], [5.94, 11.79, 32.2], [2.7, 11.85, 29.82], [5.76, 12.0, 29.07], [4.12, 10.09, 27.65], [7.42, 10.5, 27.04], [4.25, 2.68, 40.78], [1.04, 2.69, 40.03], [5.57, 1.17, 38.46], [6.13, 4.2, 37.7], [5.57, 1.17, 35.33], [6.13, 4.2, 34.56], [2.73, 11.8, 32.97], [1.04, 2.69, 32.2], [4.31, 2.82, 29.84], [1.17, 2.6, 28.85], [5.41, 1.39, 27.48], [2.19, 0.69, 26.29]], "largest_force_eV_per_A": 0.02}, "run_times": ["structure search with the learned potential PET-MAD and D3 (128 atoms): 183 s on 16 vCPUs (Intel Xeon).", "r²SCAN+rVV10 potentials and edges of a bulk crystal in our DFT code (8 atoms): 6 s on 16 vCPUs (AMD EPYC).", "HSE06 band edges of a bulk crystal in our DFT code (8 atoms): 15 s on 16 vCPUs (AMD EPYC).", "r²SCAN+rVV10 relaxation of a slab in our DFT code, 3 runs (48 to 128 atoms): 45 to 1,077 s each on 16 vCPUs (Intel Xeon).", "r²SCAN+rVV10 single point of a slab in our DFT code (128 atoms): 412 s on 60 vCPUs (Intel Xeon).", "r²SCAN+rVV10 single point of a slab in our DFT code, 2 runs (48 to 80 atoms): 86 to 219 s each on 16 vCPUs (Intel Xeon)."]}